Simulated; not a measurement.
{"formula": "LiInAs", "space_group": "P-3m1", "property": "Bader charges", "method": {"name": "r²SCAN, with Bader's analysis of the density", "program": "our DFT code", "known_error": "In our tests on over 100 crystals, our DFT code's and VASP's mean charges of an element differed by 0.01 e in the median, and by about 0.3 e at most, in perchlorates, where our DFT code's match a calculation with all the electrons."}, "notes": ["A Bader charge is not an oxidation state: in a salt it's usually smaller, and in an alloy it also counts how the atoms share the space.", "Our own script averages the atoms' charges, and gives any maximum of the density on a bond between two like atoms of a non-metal or metalloid to those atoms."], "caution": "The crystal's structure or ground state is in some doubt; see the notes after the results.", "values": {"mean_charges_e": {"Li": 0.87, "In": 0.58, "As": -1.45}, "mean_basin_volumes_Å3": {"Li": 3.8, "In": 26.8, "As": 38.0}}, "structure": {"cell": {"a": 4.212, "c": 8.925}, "sites": [["Li", "2d", "1/3", "2/3", 0.0937], ["In", "2c", 0, 0, 0.3434], ["As", "2d", "1/3", "2/3", 0.7945]], "relaxed_in": "r²SCAN", "starting_structure": "a guess, made by putting other elements into another crystal's structure, and relaxing or resizing it with learned potentials"}, "ground_state": {"method": "r²SCAN", "program": "our DFT code", "energy_above_hull_meV_per_atom": 0, "magnetic_order": "none"}, "notes_on_the_results": {"notes": ["The remaining notes are on the crystal's structure and ground state.", "In r²SCAN, a gap as narrow as this crystal's is often half the real one, or less."]}, "run_times": {"this_property": ["Our DFT code, r²SCAN single point with Bader charges (6 atoms, 375 k-points): 4 s on 4 vCPUs (AMD EPYC)."]}}